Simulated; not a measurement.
{"series": "Adsorption of the compounds M(NMe2)4 on Si(111), with one Cl on each top Si atom", "what_changes": "the central atom M", "about": "These values are gathered from the members' own records, and the series may have further members that aren't given here. A pair of members is compared in the methods that have both. The methods disagree on it if two put it in opposite orders, each by more than any stated margin, and it's otherwise too close to tell if one is within that margin. Signs are counted likewise. A percentage is null where the mean size is within the margin. Agreement between methods doesn't show that they're right.", "quantities": [{"quantity": "adsorption energy, in eV", "methods_and_checks": ["Plane-wave PAW DFT, with one adsorbate in a periodic slab's cell. A learned potential proposed the poses, r²SCAN+rVV10 relaxed the best, and the other functionals took its lowest structure, which they relaxed again on metals and left as it was elsewhere, so another form may be lower in them. Each value is for the lowest structure found in which the adsorbate stays whole, counted from the clean slab and the free adsorbate, and is negative for binding. A member that reacted in every start, or in effect in its lowest structure, is missing. Reactions weren't searched for and no barrier was calculated, so a member with no remark on a lower product may be only metastable too. Members can also differ in their cell, as each one's coverage shows, and unlike surfaces in their slab's thickness and in how fully they're ended."], "members": [{"member": "Ti(NMe2)4", "note": "0.9 per nm²; no bond to the surface; its class is unchecked against measurements; its own record has a doubt", "r²SCAN+rVV10": -0.56, "rev-vdW-DF2": -0.52, "RPBE-D3": -0.54, "HSE06-D3": -0.61}, {"member": "Zr(NMe2)4", "note": "0.9 per nm²; no bond to the surface; its class is unchecked against measurements; its own record has a doubt", "r²SCAN+rVV10": -0.63, "rev-vdW-DF2": -0.58, "RPBE-D3": -0.62, "HSE06-D3": -0.68}, {"member": "Sn(NMe2)4", "note": "0.9 per nm²; no bond to the surface; its class is unchecked against measurements", "r²SCAN+rVV10": -0.59, "rev-vdW-DF2": -0.55, "RPBE-D3": -0.55, "HSE06-D3": -0.63, "ωB97M-V": -0.67}], "agreement": {"margin": 0.05, "all methods": {"on_each_member's_sign": {"agree": 3, "disagree": 0}, "on_each_pair's_order": {"agree": 1, "disagree": 0, "too_close_to_tell": 2}}, "rev-vdW-DF2 against r²SCAN+rVV10": {"on_each_member's_sign": {"agree": 3, "disagree": 0}, "on_each_pair's_order": {"agree": 1, "disagree": 0, "too_close_to_tell": 2}, "mean_difference": 0.0433, "mean_absolute_difference_as_percent_of_the_mean_size": 7.3, "mean_absolute_difference_in_changes_between_members_as_percent_of_their_mean_size": null}, "RPBE-D3 against r²SCAN+rVV10": {"on_each_member's_sign": {"agree": 3, "disagree": 0}, "on_each_pair's_order": {"agree": 1, "disagree": 0, "too_close_to_tell": 2}, "mean_difference": 0.0233, "mean_absolute_difference_as_percent_of_the_mean_size": 3.9, "mean_absolute_difference_in_changes_between_members_as_percent_of_their_mean_size": null}, "HSE06-D3 against r²SCAN+rVV10": {"on_each_member's_sign": {"agree": 3, "disagree": 0}, "on_each_pair's_order": {"agree": 1, "disagree": 0, "too_close_to_tell": 2}, "mean_difference": -0.0467, "mean_absolute_difference_as_percent_of_the_mean_size": 7.9, "mean_absolute_difference_in_changes_between_members_as_percent_of_their_mean_size": null}}}]}